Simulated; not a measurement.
{"material": "Pm-3m NiAl(110) on Amm2 BaTiO₃(010)", "family": "metals on semiconductors and insulators", "design": {"substrate": "BaTiO3 Amm2", "film": "NiAl", "fit": 1}, "method": "One abrupt interface between two stoichiometric slabs in vacuum, at 0 K, with the film strained to the substrate. Indices are on the axes of each space group's standard setting. Each crystal was relaxed beforehand in r²SCAN+rVV10 in VASP. The learned potential PET-MAD ranked its faces and endings, and with D3 chose the arrangement, and but for magnetic metals and some other magnets set the film's thinning and inner displacements and each slab's far face, which DFT holds as they are. r²SCAN+rVV10 in our DFT code (PAW, 480 eV, dipole correction) relaxed up to 6 Å on each side of the interface, and the same atoms of each slab alone, for up to three pairs of endings. The values are those of the pair with the highest work of separation less the cost of its two cuts, which is the potential's less what the bare slabs gain in DFT. Band edges are those of the unstrained bulk crystals in HSE06, plus any spin–orbit shift from r²SCAN in VASP, lined up by the atoms' potentials in each slab's middle, and followed to the interface along any field there.", "check_against_measurements": {"summary": "The barriers were compared with published measurements on 249 pairs, whatever face was measured and with a pair's two barriers related by its measured gap, and were 0.45 eV off for electrons and 0.53 for holes (root mean square), with the largest misses on wide gaps. Their differences between two substrates under one metal beat predicting none, though for electrons only narrowly without the gaps of over 5 eV, but those between two metals on one substrate didn't: they were 0.44 eV off against 0.38, though 70% of those measured at 0.2 eV or more had the right sign. The works were compared with those of 62 pairs, mostly from liquid drops on ceramics or glass and then raised by 28% (the median by which the solid metals' calculated surface energies exceed their liquids' measured surface tensions), and were 0.76 J/m² too high on average, most of all on nitrides, SiC and diamond, and their differences were worse than predicting none (1.04 against 0.54 J/m²). The dipole is unchecked. Where two metals' barriers were calculated to differ by 0.65 eV or more, the measured difference was typically a third of that, so a ranking of metals is the calculation's, and may not hold in real contacts. The 25 electron barriers that were calculated at 0.6 eV or less, with 1.5 eV or more for holes, were 0.5 eV too low on average. About a fifth of the library was added after this comparison: most of its magnets, ordered alloys and semimetals, every crystal of over 24 atoms, and those with Pr, Nd or a noble gas. Eleven electron barriers with those metals, seven of them Cr's, were then 0.77 eV off, or 0.43 without Cr on BN, which was 2.2 eV too low. Three more were stopped unfinished.", "properties": {"electron barrier": {"bar": "missed, with an error in a change of substrate of 0.63 eV, against a bar of 0.40 and 1.31 for predicting no change", "least_change_taken_as_resolved": "0.65 eV"}, "hole barrier": {"bar": "missed, with an error in a change of substrate of 0.80 eV, against a bar of 0.40 and 1.71 for predicting no change", "least_change_taken_as_resolved": "0.8 eV"}}, "failed": {"a barrier's change between two metals on one substrate": "an error of 0.44 eV, against a bar of 0.40 and 0.38 for predicting no change", "work of separation": "an error in a change of 1.04 J/m², against a bar of 0.45 and 0.54 for predicting no change"}}, "known_limit": "Against measurements of liquid metals on crystals with a gap, this method's works of separation did worse than predicting no change. They are those of ideal, clean faces, and can be many times the measured ones, above all on diamond, SiC and nitrides.", "warnings": ["Nothing tests how far the two crystals would react in time, or whether this interface could be grown. Other faces, endings or oxygen contents can give very different values."], "caution": "Some of these results are doubtful; see the notes after them.", "substrate": {"formula": "BaTiO3", "space_group": "Amm2", "lattice_lengths_A": [3.972, 5.668, 5.683], "face": "(010)", "cells_in_the_ending": 1, "outer_planes_before_relaxing": "O, BaTiO at 1.4 Å, O₂ at 2.8 Å (the cut goes through a plane of O₂, and leaves it partly filled, with O)", "on_the_relaxed_bare_face": "each element's outermost atom lies at a depth of 0.0 Å for O, 1.1 Å for Ba and 1.2 Å for Ti", "hse06_gap_eV": 3.52, "r2scan_rvv10_gap_without_spin_orbit_coupling_eV": 2.44, "spin_orbit_coupling_included": true, "bare_ionisation_energy_eV": 6.99, "bare_electron_affinity_eV": 3.47}, "film": {"formula": "NiAl", "space_group": "Pm-3m", "lattice_lengths_A": [2.857, 2.857, 2.857], "face": "(110)", "cells_in_the_ending": 1, "outer_planes_before_relaxing": "NiAl, NiAl at 2.0 Å", "on_the_relaxed_bare_face": "each element's outermost atom lies at a depth of 0.0 Å for Al and 0.2 Å for Ni", "note": "The lattice lengths are the unstrained crystal's, and the bare levels the strained film's.", "bare_work_function_eV": 4.85}, "fit": "2 cells of NiAl(110) on 1 of BaTiO₃(010), with [1-10] along [100], in 22.6 Å² and 59 atoms; the film is strained by −0.5% and −1.7% in the plane and +0.5% along its normal", "values": {"electron_barrier_eV": 0.13, "hole_barrier_eV": 3.39, "work_of_separation_J_per_m2": 1.3, "shortest_distance_across_A": 1.81, "interface_dipole_eV": 1.25}, "standard_errors": {"electron_barrier_eV": 0.2, "hole_barrier_eV": 0.2, "interface_dipole_eV": 0.2}, "definitions": {"electron_barrier_eV": "The substrate's conduction edge less the Fermi level.", "hole_barrier_eV": "The Fermi level less the substrate's valence edge.", "work_of_separation_J_per_m2": "The energy to part the interface into two relaxed slabs, with the film still strained.", "shortest_distance_across_A": "The shortest distance between an atom of the substrate and one of the film.", "interface_dipole_eV": "How far joining raises the film's levels against the substrate's, from where a common vacuum level puts them.", "standard_errors": "Rough allowances for tied endings, a field in a slab, charge in r²SCAN's bands or a semimetal's gap on the k-mesh. They aren't statistical, and leave out the method's own error."}, "search": ["the learned potential PET-MAD, with D3's dispersion, relaxed 32 placings, and has a work of separation of 1.38 J/m² for this one", "BaTiO₃ ends, before relaxing and in one cell of its face, in O, BaTiO at 1.4 Å, O₂ at 2.8 Å (the cut goes through a plane of O₂, and leaves it partly filled, with O)", "NiAl ends, before relaxing and in one cell of its face, in NiAl, NiAl at 2.0 Å"], "other_endings": [], "bonding": "shortest distance across 1.81 Å (Al–O, the film's atom first); contacts within 1.17 times their covalent radii and 0.7 Å of both atoms' shortest: Al–O 4.4 per nm² at 1.81 Å, Ni–Ba 4.4 per nm² at 3.40 Å", "structure": {"cell_A": [[3.972, 0.0, 0.0], [0.0, 5.683, 0.0], [0.0, 0.0, 44.8]], "symbols": "O Ba Ti O O O Ba Ti O O O Ba Ti O O O Ba Ti O O O Ba Ti O O O Ba Ti O O O Ba Ti O O Ni Al Ni Al Ni Al Ni Al Ni Al Ni Al Ni Al Ni Al Ni Al Ni Al Ni Al Ni Al", "substrate_atoms": 35, "positions_from_the_learned_potential_A": [[1.98, 1.42, 6.52], [0.0, 0.01, 7.58], [2.0, 2.63, 7.76], [3.97, 3.01, 7.67], [1.99, 1.51, 9.18], [1.98, 4.43, 9.06], [0.0, 2.85, 10.56], [1.99, 5.6, 10.5], [3.97, 0.06, 10.51], [1.99, 4.35, 11.92], [1.99, 1.51, 11.97], [0.0, 0.01, 13.36], [1.99, 2.78, 13.36], [0.0, 2.92, 13.36], [1.99, 1.51, 14.76], [1.99, 4.35, 14.8], [0.0, 2.85, 16.2], [1.99, 5.62, 16.2], [0.0, 0.08, 16.2], [1.99, 4.35, 17.59], [1.99, 1.51, 17.64], [0.0, 0.01, 19.03], [1.99, 2.78, 19.03], [0.0, 2.92, 19.03], [2.0, 1.52, 20.45], [1.99, 4.36, 20.54], [3.96, 2.9, 21.82], [1.92, 5.66, 21.88], [0.05, 0.1, 21.92], [2.02, 4.47, 23.39], [2.0, 1.57, 23.26], [3.97, 0.1, 24.9], [1.93, 2.82, 24.55], [0.05, 3.06, 24.65], [2.02, 1.65, 25.97], [2.01, 0.2, 38.13], [0.03, 1.62, 38.28], [0.03, 0.2, 36.15], [2.01, 1.62, 36.2], [2.01, 0.2, 34.17], [0.03, 1.62, 34.16], [0.03, 0.2, 32.14], [2.02, 1.62, 32.15], [2.02, 0.22, 30.13], [0.03, 1.63, 30.11], [0.03, 0.17, 28.25], [2.02, 1.61, 27.76], [2.01, 3.04, 38.13], [0.03, 4.46, 38.28], [0.03, 3.04, 36.15], [2.01, 4.46, 36.2], [2.01, 3.04, 34.17], [0.03, 4.46, 34.16], [0.03, 3.04, 32.14], [2.02, 4.46, 32.14], [2.02, 3.02, 30.11], [0.03, 4.46, 30.16], [0.03, 3.08, 28.23], [2.02, 4.48, 28.07]], "relaxed_positions_A": [[1.98, 1.42, 6.52], [0.0, 0.01, 7.58], [2.0, 2.63, 7.76], [3.97, 3.01, 7.67], [1.99, 1.51, 9.18], [1.98, 4.43, 9.06], [0.0, 2.85, 10.56], [1.99, 5.6, 10.5], [3.97, 0.06, 10.51], [1.99, 4.35, 11.92], [1.99, 1.51, 11.97], [0.0, 0.01, 13.36], [1.99, 2.78, 13.36], [0.0, 2.92, 13.36], [1.99, 1.51, 14.76], [1.99, 4.35, 14.8], [0.0, 2.85, 16.2], [1.99, 5.62, 16.2], [0.0, 0.08, 16.2], [1.99, 4.35, 17.59], [1.99, 1.51, 17.64], [0.0, 0.01, 19.03], [1.99, 2.78, 19.03], [0.0, 2.92, 19.03], [1.99, 1.51, 20.44], [1.99, 4.35, 20.53], [3.96, 2.9, 21.82], [1.94, 5.66, 21.87], [0.04, 0.1, 21.9], [2.02, 4.48, 23.39], [2.0, 1.57, 23.24], [3.97, 0.11, 24.87], [1.93, 2.81, 24.54], [0.05, 3.05, 24.61], [2.02, 1.63, 25.96], [2.02, 0.2, 38.16], [0.03, 1.62, 38.32], [0.03, 0.2, 36.18], [2.02, 1.62, 36.23], [2.02, 0.2, 34.2], [0.03, 1.62, 34.2], [0.03, 0.2, 32.14], [2.02, 1.62, 32.15], [2.02, 0.21, 30.13], [0.03, 1.63, 30.11], [0.03, 0.16, 28.27], [2.02, 1.61, 27.77], [2.02, 3.04, 38.16], [0.03, 4.46, 38.32], [0.03, 3.04, 36.18], [2.02, 4.46, 36.23], [2.02, 3.04, 34.2], [0.03, 4.46, 34.2], [0.03, 3.04, 32.15], [2.02, 4.46, 32.16], [2.02, 3.02, 30.11], [0.03, 4.46, 30.17], [0.03, 3.08, 28.24], [2.02, 4.48, 28.07]], "largest_force_eV_per_A": 0.024}, "notes_on_the_results": {"warnings": ["BaTiO₃'s bare levels, and so the dipole, are those of its partly filled plane, and may be far from a real surface's. So may the line-up, where the crystals hardly bond.", "The Fermi level has reached r²SCAN's own conduction band, whose carriers hold it back, so the barriers are less sure. The edges are read just behind the relaxed atoms."]}, "run_times": ["structure search with the learned potential PET-MAD and D3 (59 atoms): 119 s on 16 vCPUs (AMD EPYC).", "r²SCAN+rVV10 potentials and edges of a bulk crystal in our DFT code (5 atoms): 17 s on 16 vCPUs (Intel Xeon).", "HSE06 band edges of a bulk crystal in our DFT code (5 atoms): 19 s on 16 vCPUs (Intel Xeon).", "r²SCAN+rVV10 relaxation of a slab in our DFT code, 3 runs (24 to 59 atoms): 39 to 167 s each on 16 vCPUs (AMD EPYC, Intel Xeon).", "r²SCAN+rVV10 single point of a slab in our DFT code, 3 runs (24 to 59 atoms): 29 to 120 s each on 16 vCPUs (AMD EPYC, Intel Xeon)."]}